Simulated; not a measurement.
{"series": "Competing phases: a (hkl) superlattice of perovskite SrTiO₃ and CaTiO₃, with 3 and 1 planes of cations in turn, stress-free", "what_changes": "the layers' plane", "about": "These values are gathered from the members' own records, and the series may have further members that aren't given here. A pair of members is compared in the methods that have both. The methods disagree on it if two put it in opposite orders, each by more than any stated margin, and it's otherwise too close to tell if one is within that margin. Signs are counted likewise. A percentage is null where the mean size is within the margin. Agreement between methods doesn't show that they're right.", "quantities": [{"quantity": "its energy over the compounds into which it could split, in meV per formula unit", "methods_and_checks": ["DFT in VASP at 0 K, in small ordered cells, from structures that the learned potential PET-MAD proposed. Each functional has its own relaxations, but for HSE06, which is on the r²SCAN+rVV10 structures. For such cells it has no check against measurements."], "members": [{"member": "(001)", "r²SCAN+rVV10": 36.7, "PBEsol": 31.1, "LDA": 36.6, "HSE06": 37.1}, {"member": "(110)", "r²SCAN+rVV10": 47.8, "PBEsol": 39.7, "LDA": 46.9, "HSE06": 43.6}, {"member": "(111)", "r²SCAN+rVV10": 53.5, "PBEsol": 45.5, "LDA": 52.5, "HSE06": 50.7}], "agreement": {"margin": 1.5, "all methods": {"on_each_member's_sign": {"agree": 3, "disagree": 0}, "on_each_pair's_order": {"agree": 3, "disagree": 0}}, "PBEsol against r²SCAN+rVV10": {"on_each_member's_sign": {"agree": 3, "disagree": 0}, "on_each_pair's_order": {"agree": 3, "disagree": 0}, "mean_difference": -7.23, "mean_absolute_difference_as_percent_of_the_mean_size": 15.7, "mean_absolute_difference_in_changes_between_members_as_percent_of_their_mean_size": 14.9}, "LDA against r²SCAN+rVV10": {"on_each_member's_sign": {"agree": 3, "disagree": 0}, "on_each_pair's_order": {"agree": 3, "disagree": 0}, "mean_difference": -0.667, "mean_absolute_difference_as_percent_of_the_mean_size": 1.4, "mean_absolute_difference_in_changes_between_members_as_percent_of_their_mean_size": 5.4}, "HSE06 against r²SCAN+rVV10": {"on_each_member's_sign": {"agree": 3, "disagree": 0}, "on_each_pair's_order": {"agree": 3, "disagree": 0}, "mean_difference": -2.2, "mean_absolute_difference_as_percent_of_the_mean_size": 5.4, "mean_absolute_difference_in_changes_between_members_as_percent_of_their_mean_size": 27.4}}}]}